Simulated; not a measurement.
{"material": "Fm-3m CsH(100) on R-3m CuInO₂(01-12)", "family": "junctions of semiconductors and insulators", "design": {"substrate": "CuInO2", "film": "CsH", "fit": 1}, "method": "One abrupt interface between two stoichiometric slabs in vacuum, at 0 K, with the film strained to the substrate. Indices are on the axes of each space group's standard setting. Each crystal was relaxed beforehand in r²SCAN+rVV10 in VASP. The learned potential PET-MAD ranked its faces and endings, and with D3 chose the arrangement, and but for magnetic metals and some other magnets set the film's thinning and inner displacements and each slab's far face, which DFT holds as they are. r²SCAN+rVV10 in our DFT code (PAW, 480 eV, dipole correction) relaxed up to 6 Å on each side of the interface, and the same atoms of each slab alone, for up to three pairs of endings. The values are those of the pair with the highest work of separation less the cost of its two cuts, which is the potential's less what the bare slabs gain in DFT. Band edges are those of the unstrained bulk crystals in HSE06, plus any spin–orbit shift from r²SCAN in VASP, lined up by the atoms' potentials in each slab's middle, and followed to the interface along any field there.", "check_against_measurements": {"summary": "The valence offsets were compared with published measurements on 103 pairs, whatever face was measured, and the conduction offsets on 40, many of them derived from measured gaps. They were 0.91 and 0.93 eV off (root mean square). Half of the valence offsets were within 0.38 eV, but 19 missed by over 1 eV, and the worst by 3.9 eV. Sorted afterwards, those with a face that is said to be made neutral by a partly filled plane, or with a warning of a field, did no better than predicting no change, and those with a gap of over 6 eV were about 1.2 eV off. The work and the dipole are unchecked. About a fifth of the library was added after this comparison: most of its magnets, ordered alloys and semimetals, every crystal of over 24 atoms, and those with Pr, Nd or a noble gas.", "properties": {"valence offset": {"bar": "missed, with a mean error in a change of 0.92 eV, against a bar of 0.35 and 1.76 for predicting no change", "least_change_taken_as_resolved": "0.95 eV"}, "conduction offset": {"bar": "missed, with a mean error in a change of 0.70 eV, against a bar of 0.35 and 1.42 for predicting no change", "least_change_taken_as_resolved": "0.95 eV"}}}, "known_limit": "Our DFT code often warns that a k-mesh, which is shifted off Γ, lacks the crystal's symmetry. For 107 bulk crystals with that warning, the HSE06 gaps were within 0.1 eV of VASP's. Its effect on the slabs is untested.", "warnings": ["Nothing tests how far the two crystals would react in time, or whether this interface could be grown. Other faces, endings or oxygen contents can give very different values."], "caution": "Some of these results are doubtful; see the notes after them.", "substrate": {"formula": "CuInO2", "space_group": "R-3m", "lattice_lengths_A": [3.299, 3.299, 17.358], "face": "(01-12)", "cells_in_the_ending": 1, "outer_planes_before_relaxing": "O, CuIn at 0.6 Å, O at 1.1 Å, O at 2.7 Å", "on_the_relaxed_bare_face": "each element's outermost atom lies at a depth of 0.0 Å for O, 0.6 Å for Cu and 0.6 Å for In", "hse06_gap_eV": 1.69, "r2scan_rvv10_gap_without_spin_orbit_coupling_eV": 0.66, "spin_orbit_coupling_included": true, "bare_ionisation_energy_eV": 5.67, "bare_electron_affinity_eV": 3.98}, "film": {"formula": "CsH", "space_group": "Fm-3m", "lattice_lengths_A": [6.315, 6.315, 6.315], "face": "(100)", "cells_in_the_ending": 1, "outer_planes_before_relaxing": "CsH, CsH at 3.2 Å", "on_the_relaxed_bare_face": "each element's outermost atom lies at a depth of 0.0 Å for Cs and 0.1 Å for H", "note": "The lattice lengths are the unstrained crystal's, and the bare levels the strained film's.", "hse06_gap_eV": 3.22, "r2scan_rvv10_gap_without_spin_orbit_coupling_eV": 2.56, "spin_orbit_coupling_included": true, "bare_ionisation_energy_eV": 3.64, "bare_electron_affinity_eV": 0.42}, "fit": "2 cells of CsH(100) on 2 of CuInO₂(01-12), with [010] along [01-1-1], in 40.2 Å² and 96 atoms; the film is strained by +4.5% and −3.5% in the plane and +0.2% along its normal", "values": {"valence_offset_eV": -0.33, "conduction_offset_eV": 1.2, "work_of_separation_J_per_m2": 0.82, "shortest_distance_across_A": 1.86, "interface_dipole_eV": -2.36, "alignment": "straddling (type I), with the lower conduction edge in CuInO₂ and the higher valence edge in CuInO₂"}, "standard_errors": {}, "definitions": {"valence_offset_eV": "The film's valence edge less the substrate's.", "conduction_offset_eV": "The film's conduction edge less the substrate's.", "work_of_separation_J_per_m2": "The energy to part the interface into two relaxed slabs, with the film still strained.", "shortest_distance_across_A": "The shortest distance between an atom of the substrate and one of the film.", "interface_dipole_eV": "How far joining raises the film's levels against the substrate's, from where a common vacuum level puts them."}, "search": ["the learned potential PET-MAD, with D3's dispersion, relaxed 32 placings, and has a work of separation of 0.81 J/m² for this one", "CuInO₂ ends, before relaxing and in one cell of its face, in O, CuIn at 0.6 Å, O at 1.1 Å, O at 2.7 Å", "CsH ends, before relaxing and in one cell of its face, in CsH, CsH at 3.2 Å"], "other_endings": [], "bonding": "shortest distance across 1.86 Å (H–In, the film's atom first); contacts within 1.17 times their covalent radii and 0.7 Å of both atoms' shortest: H–In 2.5 per nm² at 1.86 Å, Cs–O 10.0 per nm² at 3.10–3.29 Å, Cs–In 2.5 per nm² at 3.39 Å, Cs–Cu 5.0 per nm² at 3.41–3.47 Å", "structure": {"cell_A": [[0.0, 6.091, 0.0], [-6.599, 0.0, 0.0], [0.0, 0.0, 56.0]], "symbols": "O Cu In O O Cu In O O Cu In O O Cu In O O Cu In O O Cu In O O Cu In O O Cu In O O Cu In O O Cu In O O Cu In O O Cu In O O Cu In O O Cu In O O Cu In O O Cu In O O Cu In O O Cu In O Cs H Cs H Cs H Cs H Cs H Cs H Cs H Cs H Cs H Cs H Cs H Cs H", "substrate_atoms": 72, "positions_from_the_learned_potential_A": [[-0.0, 0.64, 7.36], [-6.6, 5.0, 7.95], [-1.65, 1.77, 7.96], [-6.6, 3.21, 8.38], [-1.65, 1.6, 10.11], [-1.65, 5.95, 10.67], [-0.0, 2.92, 10.57], [-1.65, 4.2, 11.16], [-0.0, 2.47, 12.72], [-0.0, 0.73, 13.29], [-1.65, 3.78, 13.29], [-0.0, 5.08, 13.86], [-1.65, 3.36, 15.43], [-1.65, 1.62, 16.0], [-0.0, 4.67, 16.0], [-1.65, 5.98, 16.58], [-0.0, 4.26, 18.14], [-0.0, 2.52, 18.72], [-1.65, 5.56, 18.72], [-0.0, 0.78, 19.29], [-1.65, 5.15, 20.86], [-1.65, 3.41, 21.43], [-0.0, 0.37, 21.43], [-1.65, 1.67, 22.0], [-0.0, 6.04, 23.57], [-0.0, 4.3, 24.14], [-1.65, 1.26, 24.14], [-3.3, 2.57, 24.72], [-1.65, 0.87, 26.27], [-1.64, 5.22, 26.77], [-6.57, 2.14, 26.86], [-1.65, 3.47, 27.24], [-0.08, 1.76, 29.0], [-3.15, 6.06, 29.39], [-1.65, 3.26, 29.33], [-3.26, 4.38, 30.11], [-3.3, 0.64, 7.36], [-3.3, 5.0, 7.95], [-4.95, 1.77, 7.96], [-3.3, 3.21, 8.38], [-4.95, 1.6, 10.11], [-4.95, 5.95, 10.67], [-3.3, 2.92, 10.57], [-4.95, 4.2, 11.16], [-3.3, 2.47, 12.72], [-3.3, 0.73, 13.29], [-4.95, 3.78, 13.29], [-3.3, 5.08, 13.86], [-4.95, 3.36, 15.43], [-4.95, 1.62, 16.0], [-3.3, 4.67, 16.0], [-4.95, 5.98, 16.58], [-3.3, 4.26, 18.14], [-3.3, 2.52, 18.72], [-4.95, 5.56, 18.72], [-3.3, 0.78, 19.29], [-4.95, 5.15, 20.86], [-4.95, 3.41, 21.43], [-3.3, 0.37, 21.43], [-4.95, 1.67, 22.0], [-3.3, 6.04, 23.57], [-3.3, 4.3, 24.14], [-4.95, 1.26, 24.14], [-6.6, 2.57, 24.72], [-4.95, 0.81, 26.28], [-4.95, 5.17, 26.9], [-3.33, 2.14, 26.86], [-4.95, 3.44, 27.5], [-3.23, 1.76, 29.0], [-0.16, 6.05, 29.36], [-4.95, 3.06, 29.73], [-0.05, 4.38, 30.11], [-1.84, 6.06, 48.64], [-1.84, 3.01, 48.57], [-5.12, 6.07, 45.48], [-1.85, 6.06, 45.49], [-1.84, 6.06, 42.31], [-5.14, 6.06, 42.31], [-5.14, 6.06, 39.15], [-1.84, 6.06, 39.15], [-1.78, 0.02, 36.01], [-5.07, 5.94, 35.9], [-5.05, 5.87, 32.35], [-1.49, 0.33, 33.13], [-5.14, 3.01, 48.64], [-5.14, 6.05, 48.57], [-1.83, 3.02, 45.48], [-5.15, 3.01, 45.49], [-5.14, 3.02, 42.31], [-1.84, 3.02, 42.31], [-1.84, 3.02, 39.15], [-5.14, 3.02, 39.15], [-5.16, 2.91, 36.04], [-1.91, 3.08, 35.93], [-1.79, 3.34, 32.74], [-4.93, 2.53, 31.5]], "relaxed_positions_A": [[-0.0, 0.64, 7.36], [-6.6, 5.0, 7.95], [-1.65, 1.77, 7.96], [-6.6, 3.21, 8.38], [-1.65, 1.6, 10.11], [-1.65, 5.95, 10.67], [-0.0, 2.92, 10.57], [-1.65, 4.2, 11.16], [0.0, 2.47, 12.72], [0.0, 0.73, 13.29], [-1.65, 3.78, 13.29], [0.0, 5.08, 13.86], [-1.65, 3.36, 15.43], [-1.65, 1.62, 16.0], [0.0, 4.67, 16.0], [-1.65, 5.98, 16.58], [0.0, 4.26, 18.14], [0.0, 2.52, 18.72], [-1.65, 5.56, 18.72], [0.0, 0.78, 19.29], [-1.65, 5.15, 20.86], [-1.65, 3.41, 21.43], [0.0, 0.37, 21.43], [-1.65, 1.67, 22.0], [0.0, 6.04, 23.57], [0.0, 4.3, 24.14], [-1.65, 1.26, 24.14], [-3.3, 2.57, 24.72], [-1.65, 0.87, 26.27], [-1.65, 5.22, 26.74], [-6.57, 2.14, 26.86], [-1.65, 3.47, 27.24], [-0.08, 1.78, 29.01], [-3.15, 6.08, 29.42], [-1.65, 3.28, 29.33], [-3.26, 4.39, 30.12], [-3.3, 0.64, 7.36], [-3.3, 5.0, 7.95], [-4.95, 1.77, 7.96], [-3.3, 3.21, 8.38], [-4.95, 1.6, 10.11], [-4.95, 5.95, 10.67], [-3.3, 2.92, 10.57], [-4.95, 4.2, 11.16], [-3.3, 2.47, 12.72], [-3.3, 0.73, 13.29], [-4.95, 3.78, 13.29], [-3.3, 5.08, 13.86], [-4.95, 3.36, 15.43], [-4.95, 1.62, 16.0], [-3.3, 4.67, 16.0], [-4.95, 5.98, 16.58], [-3.3, 4.26, 18.14], [-3.3, 2.52, 18.72], [-4.95, 5.56, 18.72], [-3.3, 0.78, 19.29], [-4.95, 5.15, 20.86], [-4.95, 3.41, 21.43], [-3.3, 0.37, 21.43], [-4.95, 1.67, 22.0], [-3.3, 6.04, 23.57], [-3.3, 4.3, 24.14], [-4.95, 1.26, 24.14], [-6.6, 2.57, 24.72], [-4.95, 0.82, 26.29], [-4.95, 5.17, 26.9], [-3.33, 2.14, 26.86], [-4.95, 3.44, 27.51], [-3.22, 1.78, 29.01], [-0.16, 6.08, 29.41], [-4.95, 3.06, 29.72], [-0.05, 4.39, 30.12], [-1.83, 6.05, 48.6], [-1.84, 3.0, 48.53], [-5.12, 6.06, 45.44], [-1.84, 6.05, 45.45], [-1.83, 6.05, 42.27], [-5.13, 6.05, 42.27], [-5.13, 6.05, 39.11], [-1.83, 6.05, 39.11], [-1.8, 0.02, 35.99], [-5.07, 5.95, 35.92], [-5.03, 5.83, 32.33], [-1.53, 0.3, 33.12], [-5.13, 3.0, 48.6], [-5.13, 6.04, 48.53], [-1.82, 3.01, 45.44], [-5.14, 3.0, 45.45], [-5.13, 3.0, 42.27], [-1.83, 3.0, 42.27], [-1.83, 3.0, 39.11], [-5.13, 3.0, 39.11], [-5.15, 2.91, 35.98], [-1.88, 3.08, 35.95], [-1.76, 3.34, 32.72], [-4.95, 2.54, 31.5]], "largest_force_eV_per_A": 0.039}, "notes_on_the_results": {"warnings": ["The joined cell has rearranged, moving an atom of H in CsH by 1.4 Å, and another search could end elsewhere."]}, "run_times": ["structure search with the learned potential PET-MAD and D3 (96 atoms): 147 s on 16 vCPUs (AMD EPYC).", "r²SCAN+rVV10 potentials and edges of a bulk crystal in our DFT code, 2 runs (2 to 4 atoms): 3 to 5 s each on 16 vCPUs (AMD EPYC).", "HSE06 band edges of a bulk crystal in our DFT code, 2 runs (2 to 4 atoms): 4 to 9 s each on 16 vCPUs (AMD EPYC).", "r²SCAN+rVV10 relaxation of a slab in our DFT code, 3 runs (24 to 96 atoms): 23 to 207 s each on 16 vCPUs (AMD EPYC, Intel Xeon).", "r²SCAN+rVV10 single point of a slab in our DFT code, 3 runs (24 to 96 atoms): 10 to 103 s each on 16 vCPUs (AMD EPYC, Intel Xeon)."]}